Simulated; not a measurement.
{"material": "C2/m Sr₂Ru₃O₁₀(10-1) on Fd-3m Ge(100)", "family": "metals on semiconductors and insulators", "design": {"substrate": "Ge", "film": "Sr2Ru3O10", "fit": 1}, "method": "One abrupt interface between two stoichiometric slabs in vacuum, at 0 K, with the film strained to the substrate. Indices are on the axes of each space group's standard setting. Each crystal was relaxed beforehand in r²SCAN+rVV10 in VASP. The learned potential PET-MAD ranked its faces and endings, and with D3 chose the arrangement, and but for magnetic metals and some other magnets set the film's thinning and inner displacements and each slab's far face, which DFT holds as they are. r²SCAN+rVV10 in our DFT code (PAW, 480 eV, dipole correction) relaxed up to 6 Å on each side of the interface, and the same atoms of each slab alone, for up to three pairs of endings. The values are those of the pair with the highest work of separation less the cost of its two cuts, which is the potential's less what the bare slabs gain in DFT. Band edges are those of the unstrained bulk crystals in HSE06, plus any spin–orbit shift from r²SCAN in VASP, lined up by the atoms' potentials in each slab's middle, and followed to the interface along any field there.", "check_against_measurements": {"summary": "The barriers were compared with published measurements on 249 pairs, whatever face was measured and with a pair's two barriers related by its measured gap, and were 0.45 eV off for electrons and 0.53 for holes (root mean square), with the largest misses on wide gaps. Their differences between two substrates under one metal beat predicting none, though for electrons only narrowly without the gaps of over 5 eV, but those between two metals on one substrate didn't: they were 0.44 eV off against 0.38, though 70% of those measured at 0.2 eV or more had the right sign. The works were compared with those of 62 pairs, mostly from liquid drops on ceramics or glass and then raised by 28% (the median by which the solid metals' calculated surface energies exceed their liquids' measured surface tensions), and were 0.76 J/m² too high on average, most of all on nitrides, SiC and diamond, and their differences were worse than predicting none (1.04 against 0.54 J/m²). The dipole is unchecked. Where two metals' barriers were calculated to differ by 0.65 eV or more, the measured difference was typically a third of that, so a ranking of metals is the calculation's, and may not hold in real contacts. The 25 electron barriers that were calculated at 0.6 eV or less, with 1.5 eV or more for holes, were 0.5 eV too low on average. About a fifth of the library was added after this comparison: most of its magnets, ordered alloys and semimetals, every crystal of over 24 atoms, and those with Pr, Nd or a noble gas. Eleven electron barriers with those metals, seven of them Cr's, were then 0.77 eV off, or 0.43 without Cr on BN, which was 2.2 eV too low. Three more were stopped unfinished.", "properties": {"electron barrier": {"bar": "missed, with an error in a change of substrate of 0.63 eV, against a bar of 0.40 and 1.31 for predicting no change", "least_change_taken_as_resolved": "0.65 eV"}, "hole barrier": {"bar": "missed, with an error in a change of substrate of 0.80 eV, against a bar of 0.40 and 1.71 for predicting no change", "least_change_taken_as_resolved": "0.8 eV"}}, "failed": {"a barrier's change between two metals on one substrate": "an error of 0.44 eV, against a bar of 0.40 and 0.38 for predicting no change", "work of separation": "an error in a change of 1.04 J/m², against a bar of 0.45 and 0.54 for predicting no change"}}, "known_limit": "Against measurements of liquid metals on crystals with a gap, this method's works of separation did worse than predicting no change. They are those of ideal, clean faces, and can be many times the measured ones, above all on diamond, SiC and nitrides. Our DFT code often warns that a k-mesh, which is shifted off Γ, lacks the crystal's symmetry. For 107 bulk crystals with that warning, the HSE06 gaps were within 0.1 eV of VASP's. Its effect on the slabs is untested.", "warnings": ["Nothing tests how far the two crystals would react in time, or whether this interface could be grown. Other faces, endings or oxygen contents can give very different values."], "caution": "Some of these results are doubtful; see the notes after them.", "substrate": {"formula": "Ge", "space_group": "Fd-3m", "lattice_lengths_A": [5.658, 5.658, 5.658], "face": "(100)", "cells_in_the_ending": 1, "outer_planes_before_relaxing": "Ge, Ge at 1.4 Å, Ge at 2.8 Å", "hse06_gap_eV": 0.67, "r2scan_rvv10_gap_without_spin_orbit_coupling_eV": 0.44, "spin_orbit_coupling_included": true, "bare_ionisation_energy_eV": 4.57, "bare_electron_affinity_eV": 3.9}, "film": {"formula": "Sr2Ru3O10", "space_group": "C2/m", "lattice_lengths_A": [11.014, 5.528, 6.541], "face": "(10-1)", "cells_in_the_ending": 1, "outer_planes_before_relaxing": "O₂, O₃ at 0.7 Å, Sr₂Ru₃ at 1.3 Å, O₃ at 1.8 Å", "on_the_relaxed_bare_face": "each element's outermost atom lies at a depth of 0.0 Å for O, 1.0 Å for Ru and 1.3 Å for Sr", "note": "The lattice lengths are the unstrained crystal's, and the bare levels the strained film's.", "bare_work_function_eV": 5.26}, "fit": "1 cell of Sr₂Ru₃O₁₀(10-1) on 4 of Ge(100), with [010] along [001], in 64.0 Å² and 132 atoms; the film is strained by +2.3% and −0.5% in the plane and −0.4% along its normal", "values": {"electron_barrier_eV": 0.76, "hole_barrier_eV": -0.09, "work_of_separation_J_per_m2": 2.32, "shortest_distance_across_A": 1.76, "interface_dipole_eV": 0.6}, "standard_errors": {"work_of_separation_J_per_m2": 0.06, "electron_barrier_eV": 0.2, "hole_barrier_eV": 0.2, "interface_dipole_eV": 0.31, "shortest_distance_across_A": 0.02}, "definitions": {"electron_barrier_eV": "The substrate's conduction edge less the Fermi level.", "hole_barrier_eV": "The Fermi level less the substrate's valence edge.", "work_of_separation_J_per_m2": "The energy to part the interface into two relaxed slabs, with the film still strained.", "shortest_distance_across_A": "The shortest distance between an atom of the substrate and one of the film.", "interface_dipole_eV": "How far joining raises the film's levels against the substrate's, from where a common vacuum level puts them.", "standard_errors": "Rough allowances for tied endings, a field in a slab, charge in r²SCAN's bands or a semimetal's gap on the k-mesh. They aren't statistical, and leave out the method's own error."}, "search": ["the learned potential PET-MAD, with D3's dispersion, relaxed 32 placings of 2 pairs of endings, and has a work of separation of 2.36 J/m² for this one", "Ge ends, before relaxing and in one cell of its face, in Ge, Ge at 1.4 Å, Ge at 2.8 Å", "Sr₂Ru₃O₁₀ ends, before relaxing and in one cell of its face, in O₂, O₃ at 0.7 Å, Sr₂Ru₃ at 1.3 Å, O₃ at 1.8 Å", "the far face of Ge, away from the interface, is capped with hydrogen, which the count of atoms includes"], "other_endings": ["in the same DFT with Sr₂Ru₃O₁₀ ending in O, O at 0.5 Å, O₃ at 1.3 Å, Sr₂Ru₃ at 1.8 Å (the cut goes through a plane of O₂, and leaves it partly filled, with O), which ranks 0.08 J/m² behind: electron barrier 0.83 eV, hole barrier −0.16 eV, dipole +1.08 eV and work of separation 2.21 J/m², with a bare work function of 5.81 eV for Sr₂Ru₃O₁₀ and O–Ge nearest across (its joined cell's furthest atom, of Sr, moved 1.46 Å; less sure, for charge in r²SCAN's own bands, a negative barrier, states deep in a bare slab's gap, a rearranged joined cell, the start of a reaction or of mixing and a slab that may have changed form)", "another pair of endings ties with the first, in this ranking or in the potential's alone, so its values could have come first"], "bonding": "shortest distance across 1.76 Å (O–Ge, the film's atom first); contacts within 1.17 times their covalent radii and 0.7 Å of both atoms' shortest: O–Ge 9.4 per nm² at 1.76–1.87 Å, Ru–Ge 1.6 per nm² at 2.52 Å", "structure": {"cell_A": [[4.001, 4.001, 0.0], [-8.002, 8.002, 0.0], [0.0, 0.0, 48.0]], "symbols": "Ge Ge Ge Ge Ge Ge Ge Ge Ge Ge Ge Ge Ge Ge Ge Ge H H Ge Ge Ge Ge Ge Ge Ge Ge Ge Ge Ge Ge Ge Ge Ge Ge H H Ge Ge Ge Ge Ge Ge Ge Ge Ge Ge Ge Ge Ge Ge Ge Ge H H Ge Ge Ge Ge Ge Ge Ge Ge Ge Ge Ge Ge Ge Ge Ge Ge H H O O O O O Sr Ru Ru Ru Sr O O O O O O O O O O Sr Ru Ru Ru Sr O O O O O O O O O O Sr Ru Ru Ru Sr O O O O O O O O O O Sr Ru Ru Ru Sr O O O O O", "substrate_atoms": 72, "positions_from_the_learned_potential_A": [[-4.0, 6.01, 7.54], [-4.0, 4.01, 8.92], [-2.0, 4.01, 10.33], [-2.0, 6.01, 11.75], [-4.0, 6.0, 13.17], [-4.0, 8.0, 14.58], [-2.0, 8.0, 16.0], [-2.0, 6.0, 17.41], [-4.0, 6.0, 18.83], [-4.0, 4.0, 20.24], [-2.0, 4.0, 21.66], [-2.0, 6.0, 23.07], [-4.01, 6.05, 24.48], [-3.93, 4.04, 25.84], [-2.0, 3.81, 27.37], [-1.27, 5.89, 28.56], [-2.81, 6.02, 6.6], [-5.19, 6.01, 6.6], [-4.0, 10.01, 7.54], [-4.0, 8.01, 8.92], [-2.0, 8.01, 10.33], [-6.0, 6.01, 11.75], [-4.0, 10.0, 13.17], [-4.0, 12.0, 14.58], [-6.0, 8.0, 16.0], [-6.0, 6.0, 17.41], [-4.0, 10.0, 18.83], [-4.0, 8.0, 20.24], [-2.0, 8.0, 21.66], [-2.0, 10.0, 23.07], [-3.98, 10.06, 24.55], [-4.03, 8.02, 25.97], [-1.92, 7.85, 27.18], [-2.01, 9.89, 28.5], [-2.81, 10.02, 6.6], [-5.19, 10.01, 6.6], [0.01, 2.01, 7.54], [0.0, 0.01, 8.92], [-6.0, 8.01, 10.33], [2.0, 2.0, 11.75], [-0.0, 2.0, 13.17], [-0.0, 4.0, 14.58], [2.0, 4.0, 16.0], [-6.0, 10.0, 17.41], [0.0, 2.0, 18.83], [0.0, 0.0, 20.24], [-6.0, 8.0, 21.66], [-6.0, 10.0, 23.07], [-0.01, 1.98, 24.44], [-0.08, 0.1, 26.01], [-6.04, 8.14, 27.47], [-5.34, 9.34, 29.66], [1.19, 2.02, 6.6], [-1.19, 2.01, 6.6], [0.01, 6.01, 7.54], [0.0, 4.01, 8.92], [2.0, 4.01, 10.33], [-2.0, 2.0, 11.75], [-0.0, 6.0, 13.17], [-0.0, 8.0, 14.58], [-2.0, 4.0, 16.0], [-2.0, 2.0, 17.41], [0.0, 6.0, 18.83], [-0.0, 4.0, 20.24], [2.0, 4.0, 21.66], [2.0, 6.0, 23.07], [0.0, 5.98, 24.49], [-0.01, 3.91, 25.88], [1.91, 3.63, 27.37], [1.34, 5.71, 28.58], [1.19, 6.02, 6.6], [-1.19, 6.01, 6.6], [-4.12, 10.27, 41.4], [-6.07, 8.27, 41.4], [-0.42, 0.69, 40.35], [-2.21, 6.38, 40.77], [-4.07, 4.25, 40.96], [1.42, 2.72, 40.18], [-7.22, 7.39, 40.35], [-0.38, 6.56, 40.16], [-2.38, 4.53, 40.17], [-3.96, 8.14, 40.06], [-2.48, 2.62, 40.23], [-0.48, 4.66, 40.45], [-6.01, 6.2, 39.67], [-6.39, 8.56, 38.83], [-4.39, 10.6, 38.85], [-2.7, 4.77, 38.41], [-0.66, 7.0, 38.43], [-3.19, 7.27, 37.89], [-0.94, 1.12, 37.7], [1.24, 2.95, 37.66], [-5.42, 5.66, 37.22], [-2.0, 6.18, 37.07], [0.94, 1.11, 37.15], [3.09, 3.25, 37.14], [-2.64, 2.76, 36.91], [-5.26, 9.44, 36.57], [-7.08, 7.27, 36.48], [-0.68, 4.96, 36.73], [-1.29, 7.45, 35.87], [-3.24, 5.42, 35.86], [2.47, 3.73, 35.33], [0.42, 1.76, 35.34], [-1.97, 2.21, 34.48], [-3.75, 7.77, 34.4], [-5.55, 5.62, 34.36], [0.03, 4.19, 34.24], [-0.75, 0.92, 34.04], [-1.84, 7.75, 33.97], [-3.64, 5.87, 33.99], [-5.47, 9.54, 34.06], [-3.96, 3.99, 33.59], [-1.72, 5.83, 33.57], [-7.37, 7.73, 33.74], [0.25, 2.11, 32.81], [2.21, 4.05, 32.72], [-4.08, 6.12, 32.12], [-2.33, 8.22, 32.08], [-5.1, 8.49, 31.24], [-1.99, 2.65, 31.46], [0.14, 4.37, 31.07], [-6.59, 6.62, 31.8], [-3.49, 7.33, 30.83], [-0.14, 2.5, 31.0], [2.06, 4.79, 30.83], [-0.04, 7.85, 31.14], [1.8, 2.77, 30.27], [-0.03, 0.69, 30.43], [-1.87, 6.35, 30.18], [-3.48, 9.52, 29.59], [-4.75, 5.97, 29.72]], "relaxed_positions_A": [[-4.0, 6.01, 7.54], [-4.0, 4.01, 8.92], [-2.0, 4.01, 10.33], [-2.0, 6.01, 11.75], [-4.0, 6.0, 13.17], [-4.0, 8.0, 14.58], [-2.0, 8.0, 16.0], [-2.0, 6.0, 17.41], [-4.0, 6.0, 18.83], [-4.0, 4.0, 20.24], [-2.0, 4.0, 21.66], [-2.0, 6.0, 23.07], [-4.01, 6.03, 24.47], [-3.93, 4.02, 25.84], [-2.01, 3.8, 27.38], [-1.29, 5.89, 28.58], [-2.81, 6.02, 6.6], [-5.19, 6.01, 6.6], [-4.0, 10.01, 7.54], [-4.0, 8.01, 8.92], [-2.0, 8.01, 10.33], [-6.0, 6.01, 11.75], [-4.0, 10.0, 13.17], [-4.0, 12.0, 14.58], [-6.0, 8.0, 16.0], [-6.0, 6.0, 17.41], [-4.0, 10.0, 18.83], [-4.0, 8.0, 20.24], [-2.0, 8.0, 21.66], [-2.0, 10.0, 23.07], [-3.97, 10.06, 24.55], [-4.02, 8.01, 25.94], [-1.92, 7.83, 27.18], [-1.97, 9.88, 28.48], [-2.81, 10.02, 6.6], [-5.19, 10.01, 6.6], [0.01, 2.01, 7.54], [0.0, 0.01, 8.92], [-6.0, 8.01, 10.33], [2.0, 2.0, 11.75], [0.0, 2.0, 13.17], [0.0, 4.0, 14.58], [2.0, 4.0, 16.0], [-6.0, 10.0, 17.41], [0.0, 2.0, 18.83], [0.0, 0.0, 20.24], [-6.0, 8.0, 21.66], [-6.0, 10.0, 23.07], [-0.01, 1.98, 24.44], [-0.06, 0.09, 26.0], [-6.0, 8.13, 27.46], [-5.29, 9.34, 29.62], [1.19, 2.02, 6.6], [-1.19, 2.01, 6.6], [0.01, 6.01, 7.54], [0.0, 4.01, 8.92], [2.0, 4.01, 10.33], [-2.0, 2.0, 11.75], [0.0, 6.0, 13.17], [0.0, 8.0, 14.58], [-2.0, 4.0, 16.0], [-2.0, 2.0, 17.41], [0.0, 6.0, 18.83], [0.0, 4.0, 20.24], [2.0, 4.0, 21.66], [2.0, 6.0, 23.07], [0.01, 5.98, 24.48], [-0.04, 3.91, 25.87], [1.91, 3.72, 27.32], [1.3, 5.71, 28.61], [1.19, 6.02, 6.6], [-1.19, 6.01, 6.6], [-4.13, 10.28, 41.35], [-6.08, 8.29, 41.35], [-0.44, 0.71, 40.3], [-2.23, 6.4, 40.72], [-4.08, 4.26, 40.91], [1.41, 2.74, 40.13], [-7.24, 7.41, 40.3], [-0.4, 6.58, 40.11], [-2.4, 4.55, 40.12], [-3.98, 8.15, 40.01], [-2.49, 2.64, 40.18], [-0.5, 4.68, 40.4], [-6.02, 6.22, 39.62], [-6.4, 8.58, 38.78], [-4.41, 10.62, 38.8], [-2.72, 4.78, 38.36], [-0.67, 7.01, 38.38], [-3.2, 7.28, 37.84], [-0.95, 1.14, 37.65], [1.22, 2.97, 37.61], [-5.44, 5.67, 37.17], [-2.01, 6.19, 37.02], [0.93, 1.12, 37.1], [3.08, 3.27, 37.09], [-2.65, 2.78, 36.86], [-5.27, 9.46, 36.52], [-7.1, 7.29, 36.43], [-0.7, 4.98, 36.68], [-1.3, 7.47, 35.82], [-3.25, 5.44, 35.81], [2.46, 3.75, 35.28], [0.4, 1.77, 35.29], [-1.98, 2.23, 34.51], [-3.75, 7.83, 34.41], [-5.55, 5.67, 34.33], [0.01, 4.2, 34.24], [-0.78, 0.95, 33.99], [-1.85, 7.77, 33.95], [-3.63, 5.94, 33.97], [-5.49, 9.58, 34.0], [-3.95, 4.02, 33.57], [-1.72, 5.86, 33.53], [-7.41, 7.76, 33.68], [0.21, 2.15, 32.76], [2.14, 4.05, 32.72], [-4.07, 6.17, 32.11], [-2.32, 8.24, 32.08], [-5.08, 8.52, 31.22], [-2.03, 2.59, 31.5], [0.13, 4.34, 31.05], [-6.58, 6.64, 31.78], [-3.46, 7.34, 30.82], [-0.16, 2.47, 30.95], [2.06, 4.76, 30.82], [0.01, 7.89, 31.13], [1.78, 2.75, 30.19], [-0.07, 0.62, 30.43], [-1.85, 6.36, 30.22], [-3.45, 9.55, 29.57], [-4.73, 5.99, 29.72]], "largest_force_eV_per_A": 0.064}, "notes_on_the_results": {"warnings": ["Alone, the slab of Ge has states deep in its gap, as a face that isn't fully reconstructed does. Its bare levels, the dipole and the work may therefore be far from a real surface's, and so may the line-up where the crystals hardly bond.", "The Fermi level has reached r²SCAN's own valence band, whose carriers hold it back, so the barriers are less sure. The edges are read just behind the relaxed atoms.", "A negative barrier's size isn't reliable, since the edges were corrected after the charge had settled, and the k-mesh misses the band's extremum. It means that there is little or no barrier, and that the other is about the gap.", "The joined cell has rearranged, moving an atom of Ge in Ge by 1.3 Å, and another search could end elsewhere.", "The crystals have begun to react or mix, and the values include that. These atoms have lost at least half of their shortest bonds to their own crystal, and are bonded to the other: 1 Ge of Ge (from Ge to O) and 1 O of Sr₂Ru₃O₁₀ (from Ru to Ge)."]}, "run_times": ["structure search with the learned potential PET-MAD and D3 (132 atoms): 298 s on 16 vCPUs (Intel Xeon).", "r²SCAN+rVV10 potentials and edges of a bulk crystal in our DFT code (2 atoms): 3 s on 16 vCPUs (AMD EPYC).", "HSE06 band edges of a bulk crystal in our DFT code (2 atoms): 4 s on 16 vCPUs (AMD EPYC).", "r²SCAN+rVV10 relaxation of a slab in our DFT code, 5 runs (60 to 132 atoms): 75 to 903 s each on 16 vCPUs (AMD EPYC).", "r²SCAN+rVV10 single point of a slab in our DFT code, 2 runs (132 atoms): 186 to 256 s each on 60 vCPUs (AMD EPYC, Intel Xeon).", "r²SCAN+rVV10 single point of a slab in our DFT code, 3 runs (60 to 72 atoms): 89 to 100 s each on 16 vCPUs (Intel Xeon)."]}